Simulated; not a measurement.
{"material": "R-3m Sb(0001) on I4₁/a BaAu₂O₄(110)", "family": "metals on semiconductors and insulators", "design": {"substrate": "BaAu2O4", "film": "Sb", "fit": 1}, "method": "One abrupt interface between two stoichiometric slabs in vacuum, at 0 K, with the film strained to the substrate. Indices are on the axes of each space group's standard setting. Each crystal was relaxed beforehand in r²SCAN+rVV10 in VASP. The learned potential PET-MAD ranked its faces and endings, and with D3 chose the arrangement, and but for magnetic metals and some other magnets set the film's thinning and inner displacements and each slab's far face, which DFT holds as they are. r²SCAN+rVV10 in our DFT code (PAW, 480 eV, dipole correction) relaxed up to 6 Å on each side of the interface, and the same atoms of each slab alone, for up to three pairs of endings. The values are those of the pair with the highest work of separation less the cost of its two cuts, which is the potential's less what the bare slabs gain in DFT. Band edges are those of the unstrained bulk crystals in HSE06, plus any spin–orbit shift from r²SCAN in VASP, lined up by the atoms' potentials in each slab's middle, and followed to the interface along any field there.", "check_against_measurements": {"summary": "The barriers were compared with published measurements on 249 pairs, whatever face was measured and with a pair's two barriers related by its measured gap, and were 0.45 eV off for electrons and 0.53 for holes (root mean square), with the largest misses on wide gaps. Their differences between two substrates under one metal beat predicting none, though for electrons only narrowly without the gaps of over 5 eV, but those between two metals on one substrate didn't: they were 0.44 eV off against 0.38, though 70% of those measured at 0.2 eV or more had the right sign. The works were compared with those of 62 pairs, mostly from liquid drops on ceramics or glass and then raised by 28% (the median by which the solid metals' calculated surface energies exceed their liquids' measured surface tensions), and were 0.76 J/m² too high on average, most of all on nitrides, SiC and diamond, and their differences were worse than predicting none (1.04 against 0.54 J/m²). The dipole is unchecked. Where two metals' barriers were calculated to differ by 0.65 eV or more, the measured difference was typically a third of that, so a ranking of metals is the calculation's, and may not hold in real contacts. The 25 electron barriers that were calculated at 0.6 eV or less, with 1.5 eV or more for holes, were 0.5 eV too low on average. About a fifth of the library was added after this comparison: most of its magnets, ordered alloys and semimetals, every crystal of over 24 atoms, and those with Pr, Nd or a noble gas. Eleven electron barriers with those metals, seven of them Cr's, were then 0.77 eV off, or 0.43 without Cr on BN, which was 2.2 eV too low. Three more were stopped unfinished.", "properties": {"electron barrier": {"bar": "missed, with an error in a change of substrate of 0.63 eV, against a bar of 0.40 and 1.31 for predicting no change", "least_change_taken_as_resolved": "0.65 eV"}, "hole barrier": {"bar": "missed, with an error in a change of substrate of 0.80 eV, against a bar of 0.40 and 1.71 for predicting no change", "least_change_taken_as_resolved": "0.8 eV"}}, "failed": {"a barrier's change between two metals on one substrate": "an error of 0.44 eV, against a bar of 0.40 and 0.38 for predicting no change", "work of separation": "an error in a change of 1.04 J/m², against a bar of 0.45 and 0.54 for predicting no change"}}, "known_limit": "Against measurements of liquid metals on crystals with a gap, this method's works of separation did worse than predicting no change. They are those of ideal, clean faces, and can be many times the measured ones, above all on diamond, SiC and nitrides. Our DFT code often warns that a k-mesh, which is shifted off Γ, lacks the crystal's symmetry. For 107 bulk crystals with that warning, the HSE06 gaps were within 0.1 eV of VASP's. Its effect on the slabs is untested.", "warnings": ["Nothing tests how far the two crystals would react in time, or whether this interface could be grown. Other faces, endings or oxygen contents can give very different values."], "caution": "Some of these results are doubtful; see the notes after them.", "substrate": {"formula": "BaAu2O4", "space_group": "I4_1/a", "lattice_lengths_A": [6.426, 6.426, 10.284], "face": "(110)", "cells_in_the_ending": 1, "outer_planes_before_relaxing": "Au, O₂ at 0.7 Å, Ba at 1.1 Å, O₂ at 1.6 Å (the cut goes through a plane of Au₂, and leaves it partly filled, with Au)", "on_the_relaxed_bare_face": "each element's outermost atom lies at a depth of 0.0 Å for O, 0.5 Å for Au and 1.3 Å for Ba", "hse06_gap_eV": 3.01, "r2scan_rvv10_gap_without_spin_orbit_coupling_eV": 1.83, "spin_orbit_coupling_included": true, "bare_ionisation_energy_eV": 6.95, "bare_electron_affinity_eV": 3.94}, "film": {"formula": "Sb", "space_group": "R-3m", "lattice_lengths_A": [4.33, 4.33, 11.337], "face": "(0001)", "cells_in_the_ending": 1, "outer_planes_before_relaxing": "Sb, Sb at 1.5 Å", "note": "The lattice lengths are the unstrained crystal's, and the bare levels the strained film's.", "bare_work_function_eV": 4.63}, "fit": "8 cells of Sb(0001) on 3 of BaAu₂O₄(110), with [1-210] along [1-10], in 140.2 Å² and 232 atoms; the film is strained by +4.9% and +2.9% in the plane and −5.4% along its normal", "values": {"electron_barrier_eV": 0.52, "hole_barrier_eV": 2.48, "work_of_separation_J_per_m2": 1.63, "shortest_distance_across_A": 1.95, "interface_dipole_eV": 0.17}, "standard_errors": {"electron_barrier_eV": 0.09, "hole_barrier_eV": 0.09, "interface_dipole_eV": 0.09}, "definitions": {"electron_barrier_eV": "The substrate's conduction edge less the Fermi level.", "hole_barrier_eV": "The Fermi level less the substrate's valence edge.", "work_of_separation_J_per_m2": "The energy to part the interface into two relaxed slabs, with the film still strained.", "shortest_distance_across_A": "The shortest distance between an atom of the substrate and one of the film.", "interface_dipole_eV": "How far joining raises the film's levels against the substrate's, from where a common vacuum level puts them.", "standard_errors": "Rough allowances for tied endings, a field in a slab, charge in r²SCAN's bands or a semimetal's gap on the k-mesh. They aren't statistical, and leave out the method's own error."}, "search": ["the learned potential PET-MAD, with D3's dispersion, relaxed 32 placings, and has a work of separation of 1.77 J/m² for this one", "BaAu₂O₄ ends, before relaxing and in one cell of its face, in Au, O₂ at 0.7 Å, Ba at 1.1 Å, O₂ at 1.6 Å (the cut goes through a plane of Au₂, and leaves it partly filled, with Au)", "Sb ends, before relaxing and in one cell of its face, in Sb, Sb at 1.5 Å"], "other_endings": [], "bonding": "shortest distance across 1.95 Å (Sb–O, the film's atom first); contacts within 1.17 times their covalent radii and 0.7 Å of both atoms' shortest: Sb–O 6.4 per nm² at 1.95–2.07 Å, Sb–Au 2.9 per nm² at 2.53–2.95 Å, Sb–Ba 2.1 per nm² at 3.54–4.09 Å", "structure": {"cell_A": [[6.017, 6.81, 0.0], [-14.568, 6.81, 0.0], [0.0, 0.0, 44.8]], "symbols": "Au O O Ba O O Au Au O O Ba O O Au Au O O Ba O O Au Au O O Ba O O Au Au O O Ba O O Au Au O O Ba O O Au Au O O Ba O O Au Au O O Ba O O Au Au O O Ba O O Au Au O O Ba O O Au Au O O Ba O O Au Au O O Ba O O Au Au O O Ba O O Au Au O O Ba O O Au Au O O Ba O O Au Au O O Ba O O Au Au O O Ba O O Au Au O O Ba O O Au Au O O Ba O O Au Au O O Ba O O Au Au O O Ba O O Au Au O O Ba O O Au Au O O Ba O O Au Au O O Ba O O Au Sb Sb Sb Sb Sb Sb Sb Sb Sb Sb Sb Sb Sb Sb Sb Sb Sb Sb Sb Sb Sb Sb Sb Sb Sb Sb Sb Sb Sb Sb Sb Sb Sb Sb Sb Sb Sb Sb Sb Sb Sb Sb Sb Sb Sb Sb Sb Sb Sb Sb Sb Sb Sb Sb Sb Sb Sb Sb Sb Sb Sb Sb Sb Sb", "substrate_atoms": 168, "positions_from_the_learned_potential_A": [[-10.6, 5.54, 6.52], [-2.94, 7.42, 6.63], [-4.04, 10.48, 6.76], [-8.45, 10.02, 7.15], [-7.78, 5.92, 7.81], [-6.19, 11.78, 7.63], [-2.56, 6.79, 8.53], [-6.05, 6.71, 8.38], [-6.87, 8.46, 8.94], [-4.34, 7.51, 9.15], [-4.78, 10.17, 9.41], [-1.98, 10.11, 9.87], [-9.32, 5.72, 10.24], [-7.93, 8.49, 10.65], [-8.34, 11.88, 10.7], [-6.51, 11.27, 11.23], [-6.99, 6.88, 11.43], [-4.28, 6.81, 11.8], [-4.7, 9.49, 12.18], [-2.16, 8.48, 12.34], [-6.41, 10.21, 12.93], [-2.98, 10.21, 12.93], [-9.83, 5.14, 13.52], [-8.13, 10.94, 13.68], [-7.71, 6.81, 14.07], [-11.86, 6.72, 14.45], [-6.31, 9.12, 14.62], [-4.91, 11.92, 15.21], [-4.49, 8.51, 15.21], [-2.67, 7.91, 15.79], [-3.98, 10.31, 15.96], [-8.13, 10.21, 16.34], [-7.71, 6.08, 16.73], [-6.01, 11.89, 16.89], [-2.56, 6.81, 17.48], [-5.99, 6.81, 17.48], [-6.82, 8.54, 18.07], [-4.27, 7.54, 18.23], [-4.73, 10.21, 18.64], [-2.05, 10.1, 18.98], [-9.34, 5.71, 19.16], [-7.89, 8.53, 19.78], [-8.3, 11.92, 19.82], [-6.5, 11.29, 20.53], [-7.01, 6.87, 20.52], [-4.31, 6.76, 20.87], [-4.74, 9.39, 21.45], [-2.2, 8.45, 21.4], [-6.43, 10.2, 22.22], [-2.96, 10.18, 22.01], [-9.72, 5.17, 22.52], [-8.11, 11.0, 22.93], [-7.62, 6.84, 23.13], [-11.69, 6.79, 23.38], [-6.3, 9.02, 23.92], [-3.79, 7.73, 24.59], [3.12, 5.54, 6.52], [-9.8, 7.42, 6.63], [-10.91, 10.48, 6.76], [-0.75, 3.21, 7.15], [-8.62, 12.73, 7.81], [1.51, 4.97, 7.63], [-9.42, 6.79, 8.53], [-12.91, 6.71, 8.38], [0.83, 1.65, 8.94], [-11.2, 7.51, 9.15], [2.93, 3.36, 9.41], [-8.84, 10.11, 9.87], [4.4, 5.72, 10.24], [-0.22, 1.68, 10.65], [-0.64, 5.07, 10.7], [1.19, 4.46, 11.23], [-13.86, 6.88, 11.43], [-11.14, 6.81, 11.8], [-11.56, 9.49, 12.18], [-9.02, 8.48, 12.34], [1.29, 3.4, 12.93], [-9.84, 10.21, 12.93], [3.9, 5.14, 13.52], [-0.42, 4.13, 13.68], [0.0, 0.0, 14.07], [1.86, 6.72, 14.45], [1.4, 2.31, 14.62], [2.8, 5.11, 15.21], [-11.35, 8.51, 15.21], [-9.53, 7.91, 15.79], [-10.84, 10.31, 15.96], [-0.42, 3.4, 16.34], [-8.55, 12.89, 16.73], [1.7, 5.08, 16.89], [-9.42, 6.81, 17.48], [-12.85, 6.81, 17.48], [0.89, 1.73, 18.07], [-11.14, 7.54, 18.23], [-11.54, 10.23, 18.59], [-8.81, 10.14, 19.06], [4.46, 5.72, 19.17], [-0.18, 1.72, 19.76], [-0.62, 5.11, 19.76], [1.22, 4.51, 20.34], [-13.8, 6.92, 20.53], [-11.08, 6.9, 20.78], [-11.54, 9.56, 21.37], [-8.96, 8.56, 21.52], [1.28, 3.48, 22.06], [-9.82, 10.26, 22.16], [3.93, 5.23, 22.78], [-0.43, 4.23, 22.79], [-14.43, 6.87, 23.06], [1.58, 6.66, 23.21], [1.19, 2.49, 23.84], [-10.88, 8.49, 24.4], [-3.74, 5.54, 6.52], [3.92, 7.42, 6.63], [-3.2, 3.67, 6.76], [-1.59, 10.02, 7.15], [-0.91, 5.92, 7.81], [-5.35, 4.97, 7.63], [4.3, 6.79, 8.53], [0.81, 6.71, 8.38], [-0.01, 8.46, 8.94], [2.52, 7.51, 9.15], [-3.93, 3.36, 9.41], [-1.13, 3.3, 9.87], [-2.46, 5.72, 10.24], [-1.07, 8.49, 10.65], [-7.5, 5.07, 10.7], [-5.67, 4.46, 11.23], [-0.13, 6.88, 11.43], [2.59, 6.81, 11.8], [-3.86, 2.68, 12.18], [-1.31, 1.67, 12.34], [-5.57, 3.4, 12.93], [-2.14, 3.4, 12.93], [-2.96, 5.14, 13.52], [-7.28, 4.13, 13.68], [-0.84, 6.81, 14.07], [-5.0, 6.72, 14.45], [0.56, 9.12, 14.62], [-4.06, 5.11, 15.21], [-3.64, 1.7, 15.21], [-1.82, 1.1, 15.79], [-3.13, 3.5, 15.96], [-1.27, 10.21, 16.34], [-0.85, 6.08, 16.73], [-5.16, 5.08, 16.89], [4.3, 6.81, 17.48], [0.87, 6.81, 17.48], [0.04, 8.54, 18.07], [2.59, 7.54, 18.23], [-3.82, 3.4, 18.54], [-1.13, 3.32, 19.02], [-2.45, 5.72, 19.19], [-1.07, 8.51, 19.72], [-7.53, 5.09, 19.7], [-5.71, 4.4, 20.16], [-0.13, 6.92, 20.52], [2.62, 6.86, 20.77], [-3.8, 2.72, 21.26], [-1.26, 1.69, 21.46], [-5.52, 3.54, 21.94], [-2.12, 3.38, 22.09], [-2.97, 5.03, 22.85], [-7.26, 4.21, 22.61], [-0.9, 6.89, 23.05], [-5.16, 6.23, 23.77], [-5.02, 3.1, 23.86], [2.66, 8.23, 24.38], [-3.96, 7.75, 38.28], [-4.5, 5.21, 36.85], [-2.06, 6.07, 34.61], [-2.61, 3.52, 33.18], [-4.53, 5.22, 31.06], [-1.94, 6.14, 29.53], [-4.3, 8.32, 27.36], [-4.08, 4.75, 24.49], [0.44, 6.9, 38.28], [-0.11, 4.36, 36.85], [2.33, 5.22, 34.61], [1.79, 2.67, 33.18], [-0.14, 4.37, 31.06], [2.3, 5.2, 29.63], [-0.33, 6.87, 27.14], [0.27, 3.74, 25.17], [-6.97, 4.35, 38.28], [-1.49, 8.61, 36.85], [-5.07, 2.66, 34.61], [0.4, 6.93, 33.18], [-1.52, 8.62, 31.06], [-5.11, 2.6, 29.56], [-8.92, 5.7, 26.37], [-1.91, 9.0, 25.93], [-2.57, 3.5, 38.28], [2.9, 7.76, 36.85], [-0.67, 1.81, 34.61], [4.8, 6.08, 33.18], [2.87, 7.77, 31.06], [-0.67, 1.73, 29.67], [-2.06, 2.41, 26.37], [2.75, 5.56, 24.35], [1.82, 2.65, 38.28], [-13.29, 6.91, 36.85], [-10.85, 7.77, 34.61], [-5.38, 12.03, 33.18], [-13.32, 6.92, 31.06], [-10.84, 7.7, 29.63], [1.9, 2.86, 27.46], [-13.11, 7.08, 26.3], [4.83, 6.05, 38.28], [-10.28, 10.32, 36.85], [-7.84, 11.18, 34.61], [-8.39, 8.63, 33.18], [-10.31, 10.33, 31.06], [-7.9, 11.15, 29.63], [4.92, 6.68, 27.44], [-10.16, 10.21, 26.13], [-5.34, 12.01, 38.28], [-5.89, 9.46, 36.85], [-3.44, 10.33, 34.61], [-3.99, 7.78, 33.18], [-5.92, 9.48, 31.06], [-3.51, 10.24, 29.62], [-11.38, 5.41, 27.79], [-6.37, 9.74, 25.84], [-8.35, 8.6, 38.28], [-8.9, 6.06, 36.85], [-6.45, 6.92, 34.61], [-7.0, 4.37, 33.18], [-8.93, 6.07, 31.06], [-6.47, 6.91, 29.66], [-8.44, 8.37, 27.46], [-10.85, 5.2, 24.14]], "relaxed_positions_A": [[-10.6, 5.54, 6.52], [-2.94, 7.42, 6.63], [-4.04, 10.48, 6.76], [-8.45, 10.02, 7.15], [-7.78, 5.92, 7.81], [-6.19, 11.78, 7.63], [-2.56, 6.79, 8.53], [-6.05, 6.71, 8.38], [-6.87, 8.46, 8.94], [-4.34, 7.51, 9.15], [-4.78, 10.17, 9.41], [-1.98, 10.11, 9.87], [-9.32, 5.72, 10.24], [-7.93, 8.49, 10.65], [-8.34, 11.88, 10.7], [-6.51, 11.27, 11.23], [-6.99, 6.88, 11.43], [-4.28, 6.81, 11.8], [-4.7, 9.49, 12.18], [-2.16, 8.48, 12.34], [-6.41, 10.21, 12.93], [-2.98, 10.21, 12.93], [-9.83, 5.14, 13.52], [-8.13, 10.94, 13.68], [-7.71, 6.81, 14.07], [-11.86, 6.72, 14.45], [-6.31, 9.12, 14.62], [-4.91, 11.92, 15.21], [-4.49, 8.51, 15.21], [-2.67, 7.91, 15.79], [-3.98, 10.31, 15.96], [-8.13, 10.21, 16.34], [-7.71, 6.08, 16.73], [-6.01, 11.89, 16.89], [-2.56, 6.81, 17.48], [-5.99, 6.81, 17.48], [-6.82, 8.54, 18.07], [-4.27, 7.54, 18.23], [-4.73, 10.21, 18.63], [-2.04, 10.1, 18.98], [-9.35, 5.71, 19.15], [-7.9, 8.53, 19.76], [-8.31, 11.92, 19.79], [-6.51, 11.32, 20.46], [-7.02, 6.87, 20.49], [-4.32, 6.77, 20.9], [-4.72, 9.41, 21.38], [-2.18, 8.45, 21.39], [-6.42, 10.2, 22.14], [-2.95, 10.18, 21.99], [-9.73, 5.14, 22.53], [-8.11, 10.98, 22.87], [-7.66, 6.85, 23.13], [-11.72, 6.73, 23.39], [-6.26, 9.01, 23.79], [-3.83, 7.79, 24.53], [3.12, 5.54, 6.52], [-9.8, 7.42, 6.63], [-10.91, 10.48, 6.76], [-0.75, 3.21, 7.15], [-8.62, 12.73, 7.81], [1.51, 4.97, 7.63], [-9.42, 6.79, 8.53], [-12.91, 6.71, 8.38], [0.83, 1.65, 8.94], [-11.2, 7.51, 9.15], [2.93, 3.36, 9.41], [-8.84, 10.11, 9.87], [4.4, 5.72, 10.24], [-0.22, 1.68, 10.65], [-0.64, 5.07, 10.7], [1.19, 4.46, 11.23], [-13.86, 6.88, 11.43], [-11.14, 6.81, 11.8], [-11.56, 9.49, 12.18], [-9.02, 8.48, 12.34], [1.29, 3.4, 12.93], [-9.84, 10.21, 12.93], [3.9, 5.14, 13.52], [-0.42, 4.13, 13.68], [0.0, 0.0, 14.07], [1.86, 6.72, 14.45], [1.4, 2.31, 14.62], [2.8, 5.11, 15.21], [-11.35, 8.51, 15.21], [-9.53, 7.91, 15.79], [-10.84, 10.31, 15.96], [-0.42, 3.4, 16.34], [-8.55, 12.89, 16.73], [1.7, 5.08, 16.89], [-9.42, 6.81, 17.48], [-12.85, 6.81, 17.48], [0.89, 1.73, 18.07], [-11.14, 7.54, 18.23], [-11.54, 10.23, 18.6], [-8.81, 10.15, 19.04], [4.45, 5.71, 19.16], [-0.19, 1.72, 19.75], [-0.62, 5.11, 19.75], [1.21, 4.51, 20.33], [-13.82, 6.92, 20.51], [-11.1, 6.89, 20.8], [-11.57, 9.55, 21.36], [-9.0, 8.56, 21.47], [1.25, 3.47, 22.05], [-9.83, 10.26, 22.14], [3.91, 5.22, 22.79], [-0.45, 4.21, 22.77], [-14.44, 6.86, 23.08], [1.61, 6.71, 23.26], [1.18, 2.46, 23.8], [-10.9, 8.46, 24.4], [-3.74, 5.54, 6.52], [3.92, 7.42, 6.63], [-3.2, 3.67, 6.76], [-1.59, 10.02, 7.15], [-0.91, 5.92, 7.81], [-5.35, 4.97, 7.63], [4.3, 6.79, 8.53], [0.81, 6.71, 8.38], [-0.01, 8.46, 8.94], [2.52, 7.51, 9.15], [-3.93, 3.36, 9.41], [-1.13, 3.3, 9.87], [-2.46, 5.72, 10.24], [-1.07, 8.49, 10.65], [-7.5, 5.07, 10.7], [-5.67, 4.46, 11.23], [-0.13, 6.88, 11.43], [2.59, 6.81, 11.8], [-3.86, 2.68, 12.18], [-1.31, 1.67, 12.34], [-5.57, 3.4, 12.93], [-2.14, 3.4, 12.93], [-2.96, 5.14, 13.52], [-7.28, 4.13, 13.68], [-0.84, 6.81, 14.07], [-5.0, 6.72, 14.45], [0.56, 9.12, 14.62], [-4.06, 5.11, 15.21], [-3.64, 1.7, 15.21], [-1.82, 1.1, 15.79], [-3.13, 3.5, 15.96], [-1.27, 10.21, 16.34], [-0.85, 6.08, 16.73], [-5.16, 5.08, 16.89], [4.3, 6.81, 17.48], [0.87, 6.81, 17.48], [0.04, 8.54, 18.07], [2.59, 7.54, 18.23], [-3.82, 3.4, 18.55], [-1.12, 3.32, 19.02], [-2.44, 5.72, 19.18], [-1.07, 8.51, 19.72], [-7.53, 5.09, 19.69], [-5.72, 4.41, 20.14], [-0.13, 6.91, 20.49], [2.61, 6.84, 20.8], [-3.82, 2.72, 21.25], [-1.28, 1.68, 21.43], [-5.53, 3.54, 21.92], [-2.13, 3.38, 22.07], [-2.97, 5.04, 22.82], [-7.26, 4.22, 22.6], [-0.9, 6.87, 23.07], [-5.2, 6.23, 23.66], [-5.01, 3.13, 23.82], [2.67, 8.29, 24.4], [-3.94, 7.75, 38.34], [-4.48, 5.2, 36.92], [-2.04, 6.06, 34.67], [-2.59, 3.52, 33.25], [-4.51, 5.21, 31.13], [-1.88, 6.14, 29.57], [-4.41, 8.39, 27.37], [-4.12, 4.82, 24.46], [0.46, 6.9, 38.34], [-0.09, 4.35, 36.92], [2.36, 5.21, 34.67], [1.81, 2.66, 33.25], [-0.12, 4.36, 31.13], [2.32, 5.16, 29.68], [-0.4, 6.77, 27.13], [0.31, 3.72, 25.17], [-6.95, 4.34, 38.34], [-1.47, 8.61, 36.92], [-5.05, 2.66, 34.67], [0.42, 6.92, 33.25], [-1.5, 8.62, 31.13], [-5.05, 2.66, 29.63], [-8.88, 5.68, 26.46], [-1.97, 8.93, 25.98], [-2.55, 3.49, 38.34], [2.92, 7.76, 36.92], [-0.65, 1.81, 34.67], [4.82, 6.07, 33.25], [2.89, 7.77, 31.13], [-0.66, 1.71, 29.71], [-2.03, 2.43, 26.38], [2.77, 5.58, 24.39], [1.84, 2.64, 38.34], [-13.27, 6.91, 36.92], [-10.83, 7.77, 34.67], [-5.36, 12.03, 33.25], [-13.3, 6.92, 31.13], [-10.78, 7.69, 29.62], [1.94, 2.84, 27.48], [-13.11, 7.04, 26.35], [4.85, 6.04, 38.34], [-10.26, 10.31, 36.92], [-7.82, 11.17, 34.67], [-8.37, 8.62, 33.25], [-10.29, 10.32, 31.13], [-7.88, 11.11, 29.66], [4.89, 6.7, 27.47], [-10.11, 10.14, 26.12], [-5.32, 12.0, 38.34], [-5.87, 9.46, 36.92], [-3.42, 10.32, 34.67], [-3.97, 7.77, 33.25], [-5.9, 9.47, 31.13], [-3.48, 10.27, 29.64], [-11.4, 5.32, 27.83], [-6.43, 9.73, 25.72], [-8.33, 8.6, 38.34], [-8.87, 6.05, 36.92], [-6.43, 6.91, 34.67], [-6.98, 4.37, 33.25], [-8.91, 6.07, 31.13], [-6.43, 6.88, 29.71], [-8.43, 8.35, 27.53], [-10.82, 5.2, 24.19]], "largest_force_eV_per_A": 0.045}, "notes_on_the_results": {"warnings": ["The slab of BaAu₂O₄ carries a field, by which its levels are put 0.57 eV lower at the interface than in its middle. The values are less sure for that.", "Alone, the slab of BaAu₂O₄ has states deep in its gap, as a face that isn't fully reconstructed does. Its bare levels, the dipole and the work may therefore be far from a real surface's, and so may the line-up where the crystals hardly bond.", "Sb has few states at its Fermi level, which its faces, strain or doping can therefore move, and it's calculated without spin–orbit coupling.", "The joined cell has rearranged, moving an atom of Sb in Sb by 2.8 Å, and another search could end elsewhere.", "The crystals have begun to react or mix, and the values include that. These atoms have lost at least half of their shortest bonds to their own crystal, and are bonded to the other: 2 O of BaAu₂O₄ (from Au to Sb), 2 Au of BaAu₂O₄ (from O to Sb), 1 Sb of Sb (from Sb to O) and 1 Sb of Sb (from Sb to Ba).", "Alone, the slab of BaAu₂O₄ has rearranged, moving an atom of O by 2.1 Å. Its bare levels are that slab's, and the work is measured against it."]}, "run_times": ["structure search with the learned potential PET-MAD and D3 (232 atoms): 724 s on 16 vCPUs (AMD EPYC).", "r²SCAN+rVV10 potentials and edges of a bulk crystal in our DFT code (14 atoms): 7 s on 16 vCPUs (AMD EPYC).", "HSE06 band edges of a bulk crystal in our DFT code (14 atoms): 18 s on 16 vCPUs (Intel Xeon).", "r²SCAN+rVV10 relaxation of a slab in our DFT code, 3 runs (64 to 232 atoms): 86 to 1,627 s each on 16 vCPUs (AMD EPYC).", "r²SCAN+rVV10 single point of a slab in our DFT code, 2 runs (168 to 232 atoms): 245 to 500 s each on 60 vCPUs (AMD EPYC).", "r²SCAN+rVV10 single point of a slab in our DFT code (64 atoms): 110 s on 16 vCPUs (AMD EPYC)."]}